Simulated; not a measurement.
{"material": "P4₂/m La₂Pd₂O₅(111) on I-42d SiO₂(100)", "family": "junctions of semiconductors and insulators", "design": {"substrate": "SiO2 I-42d", "film": "La2Pd2O5", "fit": 1}, "method": "One abrupt interface between two stoichiometric slabs in vacuum, at 0 K, with the film strained to the substrate. Indices are on the axes of each space group's standard setting. Each crystal was relaxed beforehand in r²SCAN+rVV10 in VASP. The learned potential PET-MAD ranked its faces and endings, and with D3 chose the arrangement, and but for magnetic metals and some other magnets set the film's thinning and inner displacements and each slab's far face, which DFT holds as they are. r²SCAN+rVV10 in our DFT code (PAW, 480 eV, dipole correction) relaxed up to 6 Å on each side of the interface, and the same atoms of each slab alone, for up to three pairs of endings. The values are those of the pair with the highest work of separation less the cost of its two cuts, which is the potential's less what the bare slabs gain in DFT. That pair's bare substrate is then looked up in a table, made once beforehand, of the slabs that this library's calculations relaxed for the same cut of that face. The lowest in the same cell and on the same k-mesh is taken, unless one on another mesh, or in a smaller cell that tiles this one, is clearly lower. Any with more paired anions is passed over. The table's slab is run as it stands, in this cell and on this k-mesh, and here it's 1.06 J/m² lower than the search's own. So the work of separation, the substrate's bare levels and the dipole are that slab's. The bare film is the search's own, and may not be its lowest. The field that carries the joined cell's band edges to the interface is still fitted with the search's own slab. Band edges are those of the unstrained bulk crystals in HSE06, plus any spin–orbit shift, lined up by the atoms' potentials in each slab's middle, and followed to the interface along any field there. The spin–orbit shifts of La₂Pd₂O₅ are from r²SCAN in VASP.", "check_against_measurements": {"summary": "The valence offsets were compared with published measurements on 103 pairs, whatever face was measured, and the conduction offsets on 40, many of them derived from measured gaps. They were 0.91 and 0.93 eV off (root mean square). Half of the valence offsets were within 0.38 eV, but 19 missed by over 1 eV, and the worst by 3.9 eV. Sorted afterwards, those with a face that is said to be made neutral by a partly filled plane, or with a warning of a field, did no better than predicting no change, and those with a gap of over 6 eV were about 1.2 eV off. The work and the dipole are unchecked. About a fifth of the library was added after this comparison: most of its magnets, ordered alloys and semimetals, every crystal of over 24 atoms, and those with Pr, Nd or a noble gas.", "properties": {"valence offset": {"bar": "missed, with a mean error in a change of 0.92 eV, against a bar of 0.35 and 1.76 for predicting no change", "least_change_taken_as_resolved": "0.95 eV"}, "conduction offset": {"bar": "missed, with a mean error in a change of 0.70 eV, against a bar of 0.35 and 1.42 for predicting no change", "least_change_taken_as_resolved": "0.95 eV"}}}, "known_limit": "Our DFT code often warns that a k-mesh, which is shifted off Γ, lacks the crystal's symmetry. For 107 bulk crystals with that warning, the HSE06 gaps were within 0.1 eV of VASP's. Its effect on the slabs is untested.", "warnings": ["Nothing tests how far the two crystals would react in time, or whether this interface could be grown. Other faces, endings or oxygen contents can give very different values."], "caution": "Some of these results are doubtful; see the notes after them.", "substrate": {"formula": "SiO2", "space_group": "I-42d", "lattice_lengths_A": [4.886, 4.886, 7.298], "face": "(100)", "cells_in_the_ending": 1, "outer_planes_before_relaxing": "O, O at 0.7 Å, Si₂ at 1.2 Å, O at 1.7 Å (the cut goes through a plane of O₂, and leaves it partly filled, with O)", "on_the_relaxed_bare_face": "each element's outermost atom lies at a depth of 0.0 Å for O and 1.2 Å for Si", "hse06_gap_eV": 7.83, "r2scan_rvv10_gap_without_spin_orbit_coupling_eV": 6.53, "spin_orbit_coupling_included": false, "bare_ionisation_energy_eV": 9.83, "bare_electron_affinity_eV": 2.0}, "film": {"formula": "La2Pd2O5", "space_group": "P4_2/m", "lattice_lengths_A": [6.678, 6.678, 5.611], "face": "(111)", "cells_in_the_ending": 1, "outer_planes_before_relaxing": "PdO, PdO at 0.5 Å, O at 0.8 Å, La₂O at 1.1 Å (the cut goes through a plane of PdO₂, and leaves it partly filled, with PdO)", "on_the_relaxed_bare_face": "each element's outermost atom lies at a depth of 0.0 Å for O, 0.2 Å for Pd and 0.9 Å for La", "note": "The lattice lengths are the unstrained crystal's, and the bare levels the strained film's.", "hse06_gap_eV": 2.86, "r2scan_rvv10_gap_without_spin_orbit_coupling_eV": 1.48, "spin_orbit_coupling_included": true, "bare_ionisation_energy_eV": 5.68, "bare_electron_affinity_eV": 2.82}, "fit": "1 cell of La₂Pd₂O₅(111) on 2 of SiO₂(100), with [01-1] along [011], in 71.3 Å² and 222 atoms; the film is strained by +3.5% and −0.5% in the plane and −1.2% along its normal", "values": {"valence_offset_eV": 2.72, "conduction_offset_eV": -2.25, "work_of_separation_J_per_m2": 1.48, "shortest_distance_across_A": 1.61, "interface_dipole_eV": -1.43, "alignment": "straddling (type I), with the lower conduction edge in La₂Pd₂O₅ and the higher valence edge in La₂Pd₂O₅"}, "standard_errors": {"valence_offset_eV": 0.32, "conduction_offset_eV": 0.32, "work_of_separation_J_per_m2": 0.02, "interface_dipole_eV": 0.69}, "definitions": {"valence_offset_eV": "The film's valence edge less the substrate's.", "conduction_offset_eV": "The film's conduction edge less the substrate's.", "work_of_separation_J_per_m2": "The energy to part the interface into two relaxed slabs, with the film still strained.", "shortest_distance_across_A": "The shortest distance between an atom of the substrate and one of the film.", "interface_dipole_eV": "How far joining raises the film's levels against the substrate's, from where a common vacuum level puts them.", "standard_errors": "Rough allowances for tied endings or joined cells, a field in a slab, charge in r²SCAN's bands or a semimetal's gap on the k-mesh. They aren't statistical, and leave out the method's own error."}, "search": ["the learned potential PET-MAD, with D3's dispersion, relaxed 96 placings of 3 pairs of endings, and has a work of separation of 2.61 J/m² for this one, against its own bare slabs", "SiO₂ ends, before relaxing and in one cell of its face, in O, O at 0.7 Å, Si₂ at 1.2 Å, O at 1.7 Å (the cut goes through a plane of O₂, and leaves it partly filled, with O)", "La₂Pd₂O₅ ends, before relaxing and in one cell of its face, in PdO, PdO at 0.5 Å, O at 0.8 Å, La₂O at 1.1 Å (the cut goes through a plane of PdO₂, and leaves it partly filled, with PdO)"], "other_endings": ["with La₂Pd₂O₅ ending in LaO, LaO at 0.4 Å, PdO at 0.8 Å, PdO at 1.2 Å, the search's own cells rank 0.03 J/m² behind in the same DFT, and that pair was taken no further", "with La₂Pd₂O₅ ending in PdO, O at 0.4 Å, PdO at 1.3 Å, La₂O at 1.8 Å (the cut goes through a plane of PdO₂, and leaves it partly filled, with PdO), the search's own cells rank 0.82 J/m² behind in the same DFT, and that pair was taken no further", "another pair of endings ties with the first, in this ranking or in the potential's alone, so its values could have come first"], "bonding": "shortest distance across 1.61 Å (O–Si, the film's atom first); contacts within 1.17 times their covalent radii and 0.7 Å of both atoms' shortest: O–Si 2.8 per nm² at 1.61–1.65 Å, Pd–O 1.4 per nm² at 2.07 Å, La–O 4.2 per nm² at 2.40–2.84 Å", "structure": {"cell_A": [[4.886, 7.298, 0.0], [-4.886, 7.298, 0.0], [0.0, 0.0, 57.6]], "symbols": "O O Si Si O O O O Si Si O O O O Si Si O O O O Si Si O O O O Si Si O O O O Si Si O O O O Si Si O O O O Si Si O O O O Si Si O O O O Si Si O O O O Si Si O O O O Si Si O O O O Si Si O O O O Si Si O O O O Si Si O O O O Si Si O O O Pd O Pd O La O La O O La O La O Pd O Pd O O Pd O Pd O La O La O O La O La O Pd O Pd O O Pd O Pd O La O La O O La O La O Pd O Pd O O Pd O Pd O La O La O O La O La O Pd O Pd O O Pd O Pd O La O La O O La O La O Pd O Pd O O Pd O Pd O La O La O O La O La O Pd O Pd O O Pd O Pd O La O La O O La O La O Pd O Pd O", "substrate_atoms": 96, "positions_from_the_learned_potential_A": [[-0.8, 8.05, 6.58], [1.07, 2.74, 7.25], [-0.17, 1.63, 7.64], [2.17, 3.28, 8.22], [-1.26, 10.05, 8.36], [1.86, 4.59, 9.04], [0.54, 1.02, 9.01], [3.74, 6.36, 9.69], [2.49, 5.53, 10.24], [-4.84, 7.34, 10.2], [1.29, 6.47, 10.74], [-0.53, 8.21, 11.44], [2.97, 4.55, 11.43], [1.22, 2.74, 12.14], [-0.0, 9.12, 12.67], [-2.44, 10.95, 12.67], [-1.22, 10.03, 13.19], [1.92, 4.56, 13.89], [0.53, 0.91, 13.89], [3.66, 6.39, 14.58], [2.44, 5.47, 15.11], [0.0, 0.0, 15.11], [1.22, 6.39, 15.64], [-0.53, 8.21, 16.33], [2.97, 4.56, 16.33], [1.22, 2.74, 17.02], [-0.0, 9.12, 17.55], [2.44, 3.65, 17.55], [-1.22, 10.03, 18.08], [1.92, 4.56, 18.77], [0.53, 0.91, 18.77], [3.66, 6.39, 19.47], [2.44, 5.47, 19.99], [0.0, 0.0, 19.99], [1.22, 6.37, 20.53], [-0.43, 8.21, 21.27], [2.97, 4.47, 21.16], [1.35, 2.45, 21.83], [0.08, 9.1, 22.51], [-2.42, 10.79, 22.33], [-1.16, 10.02, 22.98], [1.77, 4.36, 23.49], [0.32, 0.98, 23.8], [3.33, 6.44, 24.03], [2.33, 5.3, 24.66], [4.52, 7.23, 24.81], [0.96, 5.99, 25.26], [-1.79, 11.8, 25.81], [4.09, 8.05, 6.58], [1.07, 10.04, 7.25], [-0.17, 8.93, 7.64], [2.17, 10.58, 8.22], [-1.26, 2.75, 8.36], [-3.02, 4.59, 9.04], [0.54, 8.31, 9.01], [-1.14, 6.36, 9.69], [-2.4, 5.53, 10.24], [0.04, 7.34, 10.2], [-3.59, 6.47, 10.74], [-0.53, 0.91, 11.44], [-1.92, 4.55, 11.43], [1.22, 10.03, 12.14], [-0.0, 1.82, 12.67], [2.44, 10.95, 12.67], [-1.22, 2.74, 13.19], [-2.97, 4.56, 13.89], [0.53, 8.21, 13.89], [-1.22, 6.39, 14.58], [-2.44, 5.47, 15.11], [0.0, 7.3, 15.11], [-3.66, 6.39, 15.64], [-0.53, 0.91, 16.33], [-1.92, 4.56, 16.33], [1.22, 10.03, 17.02], [-0.0, 1.82, 17.55], [-2.44, 3.65, 17.55], [-1.22, 2.74, 18.08], [-2.97, 4.56, 18.77], [0.53, 8.21, 18.77], [-1.22, 6.39, 19.47], [-2.44, 5.47, 19.99], [0.0, 7.3, 19.99], [-3.66, 6.39, 20.52], [-0.57, 0.85, 21.25], [-1.9, 4.57, 21.2], [1.31, 10.04, 22.08], [0.0, 1.79, 22.44], [-2.36, 3.73, 22.49], [-1.08, 2.86, 22.92], [-2.77, 4.71, 23.69], [0.54, 8.21, 23.79], [-1.49, 6.82, 24.71], [-2.58, 5.63, 25.0], [0.03, 7.32, 25.03], [-4.03, 6.29, 25.29], [-2.15, 4.8, 26.3], [-2.5, 5.93, 51.02], [-2.91, 7.83, 50.81], [1.56, 2.5, 50.65], [1.16, 11.82, 50.39], [0.76, 6.38, 50.41], [2.42, 4.69, 50.09], [-0.2, 10.39, 49.99], [1.45, 8.41, 49.83], [3.55, 7.08, 49.68], [-2.21, 3.5, 49.33], [-0.09, 2.04, 49.09], [-3.34, 7.5, 48.87], [-1.08, 5.79, 49.1], [0.67, 4.26, 48.62], [0.07, 13.46, 48.5], [-0.37, 8.14, 48.22], [-0.73, 10.16, 48.06], [-1.33, 12.1, 47.9], [2.46, 8.76, 47.54], [2.0, 10.72, 47.39], [-3.35, 5.41, 47.24], [1.03, 7.43, 46.93], [0.58, 2.07, 46.83], [-2.52, 7.8, 46.51], [-0.4, 6.07, 46.48], [1.35, 4.27, 46.39], [-1.35, 10.01, 46.13], [2.48, 6.57, 45.77], [-0.21, 12.33, 45.5], [1.54, 10.53, 45.39], [3.67, 8.76, 45.38], [-4.32, 7.24, 45.06], [0.1, 9.17, 44.93], [-0.41, 3.88, 44.65], [-0.81, 5.88, 44.5], [-1.35, 7.83, 44.31], [2.49, 4.5, 44.02], [1.94, 6.45, 43.82], [1.55, 8.45, 43.68], [1.04, 3.16, 43.4], [0.57, 12.39, 43.26], [2.35, 10.86, 42.94], [-0.4, 1.81, 42.93], [-3.54, 7.29, 42.82], [-1.35, 5.75, 42.56], [-2.4, 9.6, 42.2], [-0.21, 8.06, 41.93], [1.54, 6.25, 41.82], [-1.21, 11.79, 41.81], [0.57, 10.26, 41.49], [0.1, 4.9, 41.36], [4.47, 6.9, 41.08], [-0.81, 1.61, 40.93], [-1.35, 3.56, 40.73], [-2.4, 7.53, 40.45], [-2.94, 9.48, 40.25], [1.55, 4.18, 40.11], [-3.84, 6.19, 39.83], [0.57, 8.12, 39.69], [2.35, 6.59, 39.37], [-0.4, 12.13, 39.36], [1.35, 10.32, 39.25], [3.54, 8.78, 38.99], [-2.4, 5.33, 38.63], [-0.21, 3.79, 38.36], [-3.34, 9.28, 38.25], [-1.21, 7.51, 38.24], [0.57, 5.99, 37.92], [0.1, 0.62, 37.79], [-0.41, 9.93, 37.51], [-0.81, 11.94, 37.36], [3.54, 6.59, 37.16], [2.49, 10.55, 36.87], [-2.94, 5.2, 36.68], [-3.34, 7.21, 36.54], [1.04, 9.21, 36.26], [0.57, 3.85, 36.12], [-2.53, 9.62, 35.8], [-0.4, 7.86, 35.79], [1.35, 6.05, 35.68], [-1.35, 11.81, 35.42], [2.48, 8.35, 35.05], [-0.21, 14.11, 34.78], [-3.34, 5.01, 34.68], [-1.21, 3.24, 34.67], [0.57, 1.72, 34.35], [0.1, 10.95, 34.22], [-0.41, 5.66, 33.94], [-0.81, 7.66, 33.79], [-1.35, 9.61, 33.59], [2.49, 6.28, 33.3], [1.94, 8.23, 33.11], [1.55, 10.23, 32.97], [1.04, 4.94, 32.69], [-4.31, 6.87, 32.55], [-2.53, 5.34, 32.23], [-0.4, 3.59, 32.22], [-3.54, 9.07, 32.11], [-1.35, 7.53, 31.86], [2.47, 4.13, 31.48], [-0.19, 9.82, 31.11], [1.54, 8.02, 31.12], [3.68, 6.26, 31.08], [0.63, 11.99, 30.77], [0.08, 6.69, 30.66], [-0.46, 1.42, 30.42], [-0.88, 3.39, 30.27], [-1.34, 5.34, 30.03], [-2.45, 9.36, 29.78], [1.77, 3.96, 29.58], [1.44, 6.0, 29.34], [-3.85, 8.03, 29.18], [0.53, 9.61, 28.87], [2.31, 8.37, 28.51], [4.44, 6.75, 28.81], [1.33, 12.13, 28.5], [-1.55, 3.22, 28.39], [-2.41, 7.17, 28.06], [-0.37, 5.51, 27.68], [1.15, 3.63, 27.68], [-1.57, 9.5, 27.42], [0.11, 8.0, 26.49], [-0.02, 2.15, 27.06], [-0.92, 11.58, 28.25], [3.73, 5.86, 27.19], [3.82, 7.82, 26.19]], "relaxed_positions_A": [[-0.8, 8.05, 6.58], [1.07, 2.74, 7.25], [-0.17, 1.63, 7.64], [2.17, 3.28, 8.22], [-1.26, 10.05, 8.36], [1.86, 4.59, 9.04], [0.54, 1.02, 9.01], [3.74, 6.36, 9.69], [2.49, 5.53, 10.24], [-4.84, 7.34, 10.2], [1.29, 6.47, 10.74], [-0.53, 8.21, 11.44], [2.97, 4.55, 11.43], [1.22, 2.74, 12.14], [0.0, 9.12, 12.67], [-2.44, 10.95, 12.67], [-1.22, 10.03, 13.19], [1.92, 4.56, 13.89], [0.53, 0.91, 13.89], [3.66, 6.39, 14.58], [2.44, 5.47, 15.11], [0.0, 0.0, 15.11], [1.22, 6.39, 15.64], [-0.53, 8.21, 16.33], [2.97, 4.56, 16.33], [1.22, 2.74, 17.02], [0.0, 9.12, 17.55], [2.44, 3.65, 17.55], [-1.22, 10.03, 18.08], [1.92, 4.56, 18.77], [0.53, 0.91, 18.77], [3.66, 6.39, 19.47], [2.44, 5.47, 19.99], [0.0, 0.0, 19.99], [1.22, 6.37, 20.52], [-0.43, 8.21, 21.26], [2.98, 4.47, 21.14], [1.35, 2.45, 21.81], [0.08, 9.1, 22.51], [-2.42, 10.79, 22.32], [-1.17, 10.01, 22.97], [1.77, 4.37, 23.46], [0.33, 0.99, 23.8], [3.32, 6.45, 24.04], [2.34, 5.3, 24.65], [4.51, 7.25, 24.82], [0.96, 5.97, 25.24], [-1.77, 11.77, 25.77], [4.09, 8.05, 6.58], [1.07, 10.04, 7.25], [-0.17, 8.93, 7.64], [2.17, 10.58, 8.22], [-1.26, 2.75, 8.36], [-3.02, 4.59, 9.04], [0.54, 8.31, 9.01], [-1.14, 6.36, 9.69], [-2.4, 5.53, 10.24], [0.04, 7.34, 10.2], [-3.59, 6.47, 10.74], [-0.53, 0.91, 11.44], [-1.92, 4.55, 11.43], [1.22, 10.03, 12.14], [0.0, 1.82, 12.67], [2.44, 10.95, 12.67], [-1.22, 2.74, 13.19], [-2.97, 4.56, 13.89], [0.53, 8.21, 13.89], [-1.22, 6.39, 14.58], [-2.44, 5.47, 15.11], [0.0, 7.3, 15.11], [-3.66, 6.39, 15.64], [-0.53, 0.91, 16.33], [-1.92, 4.56, 16.33], [1.22, 10.03, 17.02], [0.0, 1.82, 17.55], [-2.44, 3.65, 17.55], [-1.22, 2.74, 18.08], [-2.97, 4.56, 18.77], [0.53, 8.21, 18.77], [-1.22, 6.39, 19.47], [-2.44, 5.47, 19.99], [0.0, 7.3, 19.99], [-3.66, 6.39, 20.52], [-0.57, 0.85, 21.25], [-1.91, 4.57, 21.2], [1.31, 10.04, 22.07], [0.0, 1.79, 22.43], [-2.37, 3.73, 22.49], [-1.08, 2.87, 22.91], [-2.79, 4.71, 23.68], [0.55, 8.2, 23.78], [-1.48, 6.8, 24.7], [-2.59, 5.63, 25.0], [0.04, 7.3, 25.03], [-4.03, 6.31, 25.28], [-2.16, 4.78, 26.29], [-2.5, 5.94, 51.02], [-2.91, 7.85, 50.8], [1.55, 2.52, 50.65], [1.15, 11.84, 50.38], [0.76, 6.4, 50.4], [2.42, 4.71, 50.08], [-0.2, 10.41, 49.99], [1.44, 8.43, 49.83], [3.54, 7.1, 49.68], [-2.22, 3.52, 49.33], [-0.1, 2.05, 49.08], [-3.34, 7.52, 48.87], [-1.08, 5.81, 49.1], [0.67, 4.28, 48.61], [0.07, 13.48, 48.5], [-0.37, 8.16, 48.22], [-0.74, 10.18, 48.06], [-1.33, 12.12, 47.89], [2.46, 8.78, 47.54], [2.0, 10.74, 47.39], [-3.35, 5.43, 47.24], [1.03, 7.45, 46.93], [0.58, 2.09, 46.82], [-2.52, 7.82, 46.51], [-0.4, 6.09, 46.48], [1.35, 4.29, 46.39], [-1.35, 10.03, 46.12], [2.48, 6.59, 45.76], [-0.22, 12.35, 45.49], [1.54, 10.55, 45.39], [3.67, 8.78, 45.38], [-4.32, 7.25, 45.06], [0.09, 9.19, 44.92], [-0.42, 3.9, 44.65], [-0.81, 5.9, 44.5], [-1.35, 7.85, 44.3], [2.48, 4.52, 44.01], [1.94, 6.47, 43.82], [1.55, 8.47, 43.67], [1.04, 3.18, 43.4], [0.57, 12.41, 43.26], [2.35, 10.88, 42.94], [-0.41, 1.83, 42.93], [-3.54, 7.31, 42.82], [-1.35, 5.77, 42.56], [-2.41, 9.62, 42.19], [-0.22, 8.08, 41.92], [1.54, 6.27, 41.82], [-1.22, 11.81, 41.81], [0.57, 10.28, 41.49], [0.09, 4.91, 41.35], [4.47, 6.92, 41.08], [-0.81, 1.63, 40.93], [-1.35, 3.58, 40.73], [-2.4, 7.55, 40.44], [-2.95, 9.5, 40.25], [1.55, 4.2, 40.1], [-3.85, 6.21, 39.83], [0.57, 8.14, 39.69], [2.35, 6.61, 39.37], [-0.41, 12.15, 39.35], [1.35, 10.34, 39.25], [3.54, 8.8, 38.98], [-2.41, 5.35, 38.62], [-0.22, 3.81, 38.35], [-3.35, 9.3, 38.25], [-1.22, 7.53, 38.24], [0.57, 6.01, 37.92], [0.09, 0.64, 37.78], [-0.42, 9.95, 37.5], [-0.81, 11.95, 37.36], [3.53, 6.61, 37.16], [2.48, 10.57, 36.87], [-2.95, 5.22, 36.68], [-3.34, 7.23, 36.53], [1.04, 9.23, 36.26], [0.57, 3.87, 36.12], [-2.54, 9.63, 35.8], [-0.41, 7.88, 35.78], [1.35, 6.07, 35.68], [-1.35, 11.82, 35.41], [2.48, 8.37, 35.05], [-0.22, 14.13, 34.78], [-3.35, 5.03, 34.68], [-1.22, 3.26, 34.67], [0.57, 1.74, 34.35], [0.09, 10.97, 34.21], [-0.42, 5.68, 33.93], [-0.81, 7.68, 33.79], [-1.35, 9.63, 33.59], [2.48, 6.3, 33.3], [1.94, 8.25, 33.11], [1.55, 10.25, 32.96], [1.04, 4.96, 32.68], [-4.32, 6.89, 32.55], [-2.54, 5.36, 32.22], [-0.41, 3.61, 32.21], [-3.54, 9.09, 32.11], [-1.36, 7.55, 31.85], [2.47, 4.13, 31.46], [-0.19, 9.82, 31.15], [1.55, 8.03, 31.09], [3.67, 6.26, 31.1], [0.61, 12.01, 30.77], [0.07, 6.7, 30.63], [-0.46, 1.41, 30.39], [-0.89, 3.38, 30.26], [-1.36, 5.34, 30.0], [-2.45, 9.36, 29.75], [1.77, 3.96, 29.57], [1.43, 6.01, 29.32], [-3.85, 8.02, 29.14], [0.55, 9.63, 28.87], [2.34, 8.34, 28.59], [4.43, 6.75, 28.79], [1.33, 12.1, 28.52], [-1.49, 3.2, 28.35], [-2.4, 7.19, 28.01], [-0.39, 5.56, 27.7], [1.16, 3.64, 27.65], [-1.49, 9.51, 27.46], [0.13, 7.96, 26.49], [-0.01, 2.19, 27.1], [-0.87, 11.59, 28.18], [3.73, 5.88, 27.16], [3.82, 7.87, 26.18]], "largest_force_eV_per_A": 0.014}, "notes_on_the_results": {"warnings": ["The slab of SiO₂ carries a field, by which its levels are put 0.32 eV higher at the interface than in its middle. The values are less sure for that.", "Alone, the slab of SiO₂ has states deep in its gap, as a face that isn't fully reconstructed does. Its bare levels, the dipole and the work may therefore be far from a real surface's, and so may the line-up where the crystals hardly bond.", "La₂Pd₂O₅'s bare levels, and so the dipole, are those of its partly filled plane, and may be far from a real surface's. So may the line-up, where the crystals hardly bond.", "The joined cell has rearranged, moving an atom of O in La₂Pd₂O₅ by 1.5 Å, and another search could end elsewhere.", "Alone, the slab of SiO₂ has rearranged, moving an atom of O by 2.2 Å. Its bare levels are that slab's, and the work is measured against it.", "The method joins the film to the table's slab again only where under 0.5 J/m² of work is left, so this joined cell is the search's own, and may not be the lowest. A lower one would have a higher work, and could have another line-up and dipole.", "The comparison with measurements had each search's own bare slabs and joined cell, so it doesn't test a work that is found this way."]}, "run_times": ["structure search with the learned potential PET-MAD and D3 (222 atoms): 720 s on 16 vCPUs (AMD EPYC).", "r²SCAN+rVV10 potentials and edges of a bulk crystal in our DFT code, 2 runs (6 to 18 atoms): 6 to 8 s each on 16 vCPUs (AMD EPYC).", "HSE06 band edges of a bulk crystal in our DFT code, 2 runs (6 to 18 atoms): 8 to 20 s each on 16 vCPUs (AMD EPYC, Intel Xeon).", "r²SCAN+rVV10 relaxation of a slab in our DFT code, 7 runs (96 to 222 atoms): 114 to 1,807 s each on 16 vCPUs (AMD EPYC, Intel Xeon).", "r²SCAN+rVV10 single point of a slab in our DFT code, 3 runs (222 atoms): 258 to 588 s each on 60 vCPUs (Intel Xeon).", "r²SCAN+rVV10 single point of a slab in our DFT code, 4 runs (96 to 126 atoms): 107 to 288 s each on 16 vCPUs (Intel Xeon).", "r²SCAN+rVV10 single point of the table's slab in our DFT code (96 atoms): 180 s on 16 vCPUs (Intel Xeon).", "HSE06 band edges of SiO₂, at listed points and over the zone, in our DFT code (6 atoms): 9 s on 16 vCPUs (AMD EPYC).", "HSE06 band edges of La₂Pd₂O₅, at listed points and over the zone, in our DFT code (18 atoms): 20 s on 16 vCPUs (Intel Xeon)."]}